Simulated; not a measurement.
{"formula": "La2MgCu3", "space_group": "P-3m1", "property": "orbital make-up of the electronic states", "method": {"name": "r²SCAN, with Löwdin's projections of the states", "program": "our DFT code", "known_error": "In our tests on 61 crystals, our DFT code and VASP agreed within 0.05 eV on a centre and 1 point on a share nine times in ten, but another choice of orbitals often changes a share by 10 to 60% of itself, and typically moves a centre by 0.1 eV, or by 0.3 for an early metal's d and 0.7 for a metal's p."}, "notes": ["Our DFT code projects the states on free atoms' orbitals, made orthogonal by Löwdin's method, and our own script averages over energy, so counts and shares are approximate.", "A shell's centre is the mean energy of the middle 80% of its filled states, over all its element's atoms, and its marks are the means around their 10% and 90% points. Its count includes its share of the bonds, so a formally empty shell has one too.", "Energies are from the Fermi level, and states are counted down to −12 eV, or −17 for La 5d. A shell may have gaps between its marks, so its centre is a mean and needn't be a level. Weight in a distant band can pull a mark far out, and the centre too.", "Densities of states are of both spins, and are converged to about 5%, except beside narrow peaks and in dips. Those at the Fermi level are averaged over about 0.1 eV, so beside a steep edge they take in its tail.", "The rest of the states lies in shells that aren't named, such as most elements' outer s, or in no orbital, as between the atoms. Most metals' empty p shells aren't projected on, so their neighbours' counts and shares take in part of that weight.", "The d shell of La is wide enough to take in part of the neighbours' states, so its weight in the filled states and at the Fermi level can be too high.", "The f shell of La is empty in the free atom, so its count is mixed in from other states, and its weight in the filled states and at the Fermi level depends much on the projection."], "caution": "The crystal's structure or ground state is in some doubt; see the notes after the results.", "values": {"filled_shells": {"La 5d": {"electrons_per_atom": 2.7, "centre_eV": -1.94, "lower_mark_eV": -4.0, "upper_mark_eV": -0.2}, "La 4f": {"electrons_per_atom": 0.2, "centre_eV": -1.7, "lower_mark_eV": -3.4, "upper_mark_eV": -0.2}, "Cu 3d": {"electrons_per_atom": 9.7, "centre_eV": -3.02, "lower_mark_eV": -3.5, "upper_mark_eV": -2.5}}, "states_at_the_fermi_level_per_eV_per_atom": 0.68, "mean_states_per_eV_per_atom_in_ranges_from_the_fermi_level": {"−1.5 to 0 eV": 0.5, "−0.3 to 0 eV": 0.64, "0 to 0.3 eV": 0.68, "0 to 1.5 eV": 0.68}, "shares_at_the_fermi_level_percent": {"La 5d": 56, "Cu 3d": 7, "La 4f": 6, "the rest": 31}, "states_at_the_fermi_level_per_eV_per_atom_of_its_element": {"La 5d": 1.15, "La 4f": 0.12, "Cu 3d": 0.1}}, "structure": {"cell": {"a": 4.958, "c": 12.211}, "sites": [["La", "1a", 0, 0, 0], ["La", "1b", 0, 0, 0.5], ["La", "2d", "1/3", "2/3", 0.1835], ["Mg", "2d", "1/3", "2/3", 0.6577], ["Cu", "2c", 0, 0, 0.2501], ["Cu", "2d", "1/3", "2/3", 0.4314], ["Cu", "2d", "1/3", "2/3", 0.8827]], "relaxed_in": "r²SCAN", "starting_structure": "a guess, made by putting other elements into a known structure and scaling its cell"}, "ground_state": {"method": "r²SCAN", "program": "our DFT code", "energy_above_hull_meV_per_atom": 83, "magnetic_order": "none"}, "notes_on_the_results": {"notes": ["Within 1.5 eV of the Fermi level the density of states, per eV and atom and averaged over about 0.1 eV, is highest (0.96) at +1.45 eV. Within 1.5 eV of the Fermi level it is lowest (0.30) at −1.35 eV.", "The remaining notes are on the crystal's structure and ground state.", "The crystal's relaxation moved far from the starting structure."]}, "run_times": {"this_property": ["Our DFT code, r²SCAN single point with density of states (12 atoms, 192 k-points, 1,350-point k-mesh for the density of states): 25 s on 16 vCPUs (AMD EPYC)."]}}